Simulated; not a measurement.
{"series": "Adsorption of the compounds MF4 on amorphous Si₃N₄ with 4.3 NH₂ and 4.3 NH per nm²", "what_changes": "the central atom M", "about": "These values are gathered from the members' own records, and the series may have further members that aren't given here. A pair of members is compared in the methods that have both. The methods disagree on it if two put it in opposite orders, each by more than any stated margin, and it's otherwise too close to tell if one is within that margin. Signs are counted likewise. A percentage is null where the mean size is within the margin. Agreement between methods doesn't show that they're right.", "quantities": [{"quantity": "adsorption energy, in eV", "methods_and_checks": ["Plane-wave PAW DFT, with one adsorbate in a periodic slab's cell. A learned potential proposed the poses, r²SCAN+rVV10 relaxed the best, and the other functionals took its lowest structure, which they relaxed again on metals and left as it was elsewhere, so another form may be lower in them. Each value is for the lowest structure found in which the adsorbate stays whole, counted from the clean slab and the free adsorbate, and is negative for binding. A member that reacted in every start, or in effect in its lowest structure, is missing. Reactions weren't searched for and no barrier was calculated, so a member with no remark on a lower product may be only metastable too. Members can also differ in their cell, as each one's coverage shows, and unlike surfaces in their slab's thickness and in how fully they're ended."], "members": [{"member": "CF4", "note": "0.9 per nm²; no bond to the surface, reaching below the outermost atoms; counted from a metastable form of the clean slab; its class is unchecked against measurements", "r²SCAN+rVV10": -0.31, "rev-vdW-DF2": -0.19, "RPBE-D3": -0.18, "HSE06-D3": -0.21, "ωB97M-V": -0.29}, {"member": "SiF4", "note": "0.9 per nm²; Si bonded to the surface's N at 2.02 Å, hydrogen-bonded, reaching below the outermost atoms; counted from a metastable form of the clean slab; the search also met a lower product of a reaction, at -1.27 eV in r²SCAN+rVV10; its class is unchecked against measurements", "r²SCAN+rVV10": -0.95, "rev-vdW-DF2": -0.81, "RPBE-D3": -0.77, "HSE06-D3": -0.97, "ωB97M-V": -0.93}, {"member": "HfF4", "note": "0.9 per nm²; Hf bonded to the surface's N at 2.37 Å, hydrogen-bonded; counted from a metastable form of the clean slab; its class is unchecked against measurements", "r²SCAN+rVV10": -2.2, "rev-vdW-DF2": -1.89, "RPBE-D3": -1.74, "HSE06-D3": -2.2, "ωB97M-V": -2.26}], "agreement": {"margin": 0.05, "all methods": {"on_each_member's_sign": {"agree": 3, "disagree": 0}, "on_each_pair's_order": {"agree": 3, "disagree": 0}}, "rev-vdW-DF2 against r²SCAN+rVV10": {"on_each_member's_sign": {"agree": 3, "disagree": 0}, "on_each_pair's_order": {"agree": 3, "disagree": 0}, "mean_difference": 0.19, "mean_absolute_difference_as_percent_of_the_mean_size": 16.5, "mean_absolute_difference_in_changes_between_members_as_percent_of_their_mean_size": 10.1}, "RPBE-D3 against r²SCAN+rVV10": {"on_each_member's_sign": {"agree": 3, "disagree": 0}, "on_each_pair's_order": {"agree": 3, "disagree": 0}, "mean_difference": 0.257, "mean_absolute_difference_as_percent_of_the_mean_size": 22.3, "mean_absolute_difference_in_changes_between_members_as_percent_of_their_mean_size": 17.5}, "HSE06-D3 against r²SCAN+rVV10": {"on_each_member's_sign": {"agree": 3, "disagree": 0}, "on_each_pair's_order": {"agree": 3, "disagree": 0}, "mean_difference": 0.0267, "mean_absolute_difference_as_percent_of_the_mean_size": 3.5, "mean_absolute_difference_in_changes_between_members_as_percent_of_their_mean_size": 6.3}, "ωB97M-V against r²SCAN+rVV10": {"on_each_member's_sign": {"agree": 3, "disagree": 0}, "on_each_pair's_order": {"agree": 3, "disagree": 0}, "mean_difference": -0.00667, "mean_absolute_difference_as_percent_of_the_mean_size": 2.9, "mean_absolute_difference_in_changes_between_members_as_percent_of_their_mean_size": 4.2}}}]}